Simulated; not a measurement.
{"series": "Selective deposition: SiH₂(NEt₂)₂ [bis(diethylamino)silane] on a layer of each inhibitor on bare W(110)", "what_changes": "the inhibitor", "about": "These values are gathered from the members' own records, and the series may have further members that aren't given here. A pair of members is compared in the methods that have both. The methods disagree on it if two put it in opposite orders, each by more than any stated margin, and it's otherwise too close to tell if one is within that margin. Signs are counted likewise. A percentage is null where the mean size is within the margin. Agreement between methods doesn't show that they're right.", "quantities": [{"quantity": "the whole precursor's adsorption energy on the full layer, in eV", "methods_and_checks": ["Plane-wave PAW DFT on slabs in the DFT code. Learned potentials proposed the structures, r²SCAN+rVV10 converged them, and any other method is a single point on those. Energies have no zero-point terms. Each member has the fastest of its searched reactions, by transition-state theory at 250 °C and 10 Pa, so the sort can change along the series. A product can fall back until its by-product leaves, or until a further step uses it up, which is assumed to take a second. An H atom that splits off an arriving molecule on a metal is assumed not to return. The layer is one packing in a small periodic cell, on an ideal slab, and a missing molecule repeats in every cell. A real layer has a range of gaps, and boundaries and dirt, and can spread aside to make room. A co-reactant can also change it, as by hydrolysing a silane's remaining ligands. So these numbers don't say whether a real film grows. No barrier in a layer has been checked against a measurement. Forty cases on layers were searched again, from another seed and with twice the effort. In r²SCAN+rVV10, 76 bound states moved by 0.06 eV on average (5% of the binding), and three were lower by 0.2 to 0.9 eV. 126 reactions' tops moved by 0.15 eV (13% of their mean distance from the gas's level): 12 were lower by 0.2 to 1.3 eV, and 14 higher by 0.2 to 1.0. So the fastest rate at 250 °C moved over a hundredfold on 17 of 75 faces. Both searches share their potentials and their rules for sites, and can miss the same path. These are calculated steps on ideal slabs, and no forecast of whether or where a film grows, even where the methods agree. A rule that we built on such steps called 22 of 50 published cases of selective deposition rightly (44%), where always saying “no selectivity” gets 25."], "members": [{"member": "BuSH [butanethiol]", "r²SCAN+rVV10": -0.47, "rev-vdW-DF2": -0.41, "optB88-vdW": -0.66}, {"member": "SiMe₃(NMe₂) [(dimethylamino)trimethylsilane]", "note": "It binds more strongly beyond a barrier to its entry.", "r²SCAN+rVV10": -0.64, "rev-vdW-DF2": -0.57, "optB88-vdW": -0.84}, {"member": "aniline", "r²SCAN+rVV10": -0.87, "rev-vdW-DF2": -0.76, "optB88-vdW": -1.03}], "agreement": {"margin": 0.1, "all methods": {"on_each_member's_sign": {"agree": 3, "disagree": 0}, "on_each_pair's_order": {"agree": 3, "disagree": 0}}, "rev-vdW-DF2 against r²SCAN+rVV10": {"on_each_member's_sign": {"agree": 3, "disagree": 0}, "on_each_pair's_order": {"agree": 3, "disagree": 0}, "mean_difference": 0.08, "mean_absolute_difference_as_percent_of_the_mean_size": 12.1, "mean_absolute_difference_in_changes_between_members_as_percent_of_their_mean_size": 12.5}, "optB88-vdW against r²SCAN+rVV10": {"on_each_member's_sign": {"agree": 3, "disagree": 0}, "on_each_pair's_order": {"agree": 3, "disagree": 0}, "mean_difference": -0.183, "mean_absolute_difference_as_percent_of_the_mean_size": 27.8, "mean_absolute_difference_in_changes_between_members_as_percent_of_their_mean_size": 10.0}}}, {"quantity": "the energy of the fastest reaction's top on the full layer, from the reactants, in eV", "methods_and_checks": ["Plane-wave PAW DFT on slabs in the DFT code. Learned potentials proposed the structures, r²SCAN+rVV10 converged them, and any other method is a single point on those. Energies have no zero-point terms. Each member has the fastest of its searched reactions, by transition-state theory at 250 °C and 10 Pa, so the sort can change along the series. A product can fall back until its by-product leaves, or until a further step uses it up, which is assumed to take a second. An H atom that splits off an arriving molecule on a metal is assumed not to return. The layer is one packing in a small periodic cell, on an ideal slab, and a missing molecule repeats in every cell. A real layer has a range of gaps, and boundaries and dirt, and can spread aside to make room. A co-reactant can also change it, as by hydrolysing a silane's remaining ligands. So these numbers don't say whether a real film grows. No barrier in a layer has been checked against a measurement. Forty cases on layers were searched again, from another seed and with twice the effort. In r²SCAN+rVV10, 76 bound states moved by 0.06 eV on average (5% of the binding), and three were lower by 0.2 to 0.9 eV. 126 reactions' tops moved by 0.15 eV (13% of their mean distance from the gas's level): 12 were lower by 0.2 to 1.3 eV, and 14 higher by 0.2 to 1.0. So the fastest rate at 250 °C moved over a hundredfold on 17 of 75 faces. Both searches share their potentials and their rules for sites, and can miss the same path. These are calculated steps on ideal slabs, and no forecast of whether or where a film grows, even where the methods agree. A rule that we built on such steps called 22 of 50 published cases of selective deposition rightly (44%), where always saying “no selectivity” gets 25."], "members": [{"member": "BuSH [butanethiol]", "note": "SiH₂(NEt₂)₂ → SiH₂(NEt₂)* + NEt₂*. Its top is a constrained structure, and no saddle. Somewhere on its path inhibitors have moved across the face, with no barrier calculated for that.", "r²SCAN+rVV10": 8.11, "rev-vdW-DF2": 8.73, "optB88-vdW": 8.87}, {"member": "aniline", "note": "SiH₂(NEt₂)₂ → SiH(NEt₂)₂* + H*. Its top is a constrained structure, and no saddle.", "r²SCAN+rVV10": -0.34, "rev-vdW-DF2": -0.14, "optB88-vdW": -0.39}], "agreement": {"margin": 0.1, "all methods": {"on_each_member's_sign": {"agree": 2, "disagree": 0}, "on_each_pair's_order": {"agree": 1, "disagree": 0}}, "rev-vdW-DF2 against r²SCAN+rVV10": {"on_each_member's_sign": {"agree": 2, "disagree": 0}, "on_each_pair's_order": {"agree": 1, "disagree": 0}, "mean_difference": 0.41, "mean_absolute_difference_as_percent_of_the_mean_size": 9.7, "mean_absolute_difference_in_changes_between_members_as_percent_of_their_mean_size": 5.0}, "optB88-vdW against r²SCAN+rVV10": {"on_each_member's_sign": {"agree": 2, "disagree": 0}, "on_each_pair's_order": {"agree": 1, "disagree": 0}, "mean_difference": 0.355, "mean_absolute_difference_as_percent_of_the_mean_size": 9.6, "mean_absolute_difference_in_changes_between_members_as_percent_of_their_mean_size": 9.6}}}, {"quantity": "the whole precursor's adsorption energy on the layer with one molecule missing, in eV", "methods_and_checks": ["Plane-wave PAW DFT on slabs in the DFT code. Learned potentials proposed the structures, r²SCAN+rVV10 converged them, and any other method is a single point on those. Energies have no zero-point terms. Each member has the fastest of its searched reactions, by transition-state theory at 250 °C and 10 Pa, so the sort can change along the series. A product can fall back until its by-product leaves, or until a further step uses it up, which is assumed to take a second. An H atom that splits off an arriving molecule on a metal is assumed not to return. The layer is one packing in a small periodic cell, on an ideal slab, and a missing molecule repeats in every cell. A real layer has a range of gaps, and boundaries and dirt, and can spread aside to make room. A co-reactant can also change it, as by hydrolysing a silane's remaining ligands. So these numbers don't say whether a real film grows. No barrier in a layer has been checked against a measurement. Forty cases on layers were searched again, from another seed and with twice the effort. In r²SCAN+rVV10, 76 bound states moved by 0.06 eV on average (5% of the binding), and three were lower by 0.2 to 0.9 eV. 126 reactions' tops moved by 0.15 eV (13% of their mean distance from the gas's level): 12 were lower by 0.2 to 1.3 eV, and 14 higher by 0.2 to 1.0. So the fastest rate at 250 °C moved over a hundredfold on 17 of 75 faces. Both searches share their potentials and their rules for sites, and can miss the same path. These are calculated steps on ideal slabs, and no forecast of whether or where a film grows, even where the methods agree. A rule that we built on such steps called 22 of 50 published cases of selective deposition rightly (44%), where always saying “no selectivity” gets 25."], "members": [{"member": "BuSH [butanethiol]", "r²SCAN+rVV10": -0.6, "rev-vdW-DF2": -0.55, "optB88-vdW": -0.86}, {"member": "SiMe₃(NMe₂) [(dimethylamino)trimethylsilane]", "r²SCAN+rVV10": -3.65, "rev-vdW-DF2": -3.18, "optB88-vdW": -3.23}, {"member": "aniline", "r²SCAN+rVV10": -2.65, "rev-vdW-DF2": -2.07, "optB88-vdW": -2.01}], "agreement": {"margin": 0.1, "all methods": {"on_each_member's_sign": {"agree": 3, "disagree": 0}, "on_each_pair's_order": {"agree": 3, "disagree": 0}}, "rev-vdW-DF2 against r²SCAN+rVV10": {"on_each_member's_sign": {"agree": 3, "disagree": 0}, "on_each_pair's_order": {"agree": 3, "disagree": 0}, "mean_difference": 0.367, "mean_absolute_difference_as_percent_of_the_mean_size": 15.9, "mean_absolute_difference_in_changes_between_members_as_percent_of_their_mean_size": 17.4}, "optB88-vdW against r²SCAN+rVV10": {"on_each_member's_sign": {"agree": 3, "disagree": 0}, "on_each_pair's_order": {"agree": 3, "disagree": 0}, "mean_difference": 0.267, "mean_absolute_difference_as_percent_of_the_mean_size": 19.1, "mean_absolute_difference_in_changes_between_members_as_percent_of_their_mean_size": 29.5}}}, {"quantity": "the energy of the fastest reaction's top on the layer with one molecule missing, from the reactants, in eV", "methods_and_checks": ["Plane-wave PAW DFT on slabs in the DFT code. Learned potentials proposed the structures, r²SCAN+rVV10 converged them, and any other method is a single point on those. Energies have no zero-point terms. Each member has the fastest of its searched reactions, by transition-state theory at 250 °C and 10 Pa, so the sort can change along the series. A product can fall back until its by-product leaves, or until a further step uses it up, which is assumed to take a second. An H atom that splits off an arriving molecule on a metal is assumed not to return. The layer is one packing in a small periodic cell, on an ideal slab, and a missing molecule repeats in every cell. A real layer has a range of gaps, and boundaries and dirt, and can spread aside to make room. A co-reactant can also change it, as by hydrolysing a silane's remaining ligands. So these numbers don't say whether a real film grows. No barrier in a layer has been checked against a measurement. Forty cases on layers were searched again, from another seed and with twice the effort. In r²SCAN+rVV10, 76 bound states moved by 0.06 eV on average (5% of the binding), and three were lower by 0.2 to 0.9 eV. 126 reactions' tops moved by 0.15 eV (13% of their mean distance from the gas's level): 12 were lower by 0.2 to 1.3 eV, and 14 higher by 0.2 to 1.0. So the fastest rate at 250 °C moved over a hundredfold on 17 of 75 faces. Both searches share their potentials and their rules for sites, and can miss the same path. These are calculated steps on ideal slabs, and no forecast of whether or where a film grows, even where the methods agree. A rule that we built on such steps called 22 of 50 published cases of selective deposition rightly (44%), where always saying “no selectivity” gets 25."], "members": [{"member": "BuSH [butanethiol]", "note": "SiH₂(NEt₂)₂ → SiH(NEt₂)₂* + H*. Its top is a constrained structure, and no saddle. Somewhere on its path inhibitors have moved across the face, with no barrier calculated for that.", "r²SCAN+rVV10": 2.59, "rev-vdW-DF2": 3.14, "optB88-vdW": 3.0}, {"member": "SiMe₃(NMe₂) [(dimethylamino)trimethylsilane]", "note": "SiH₂(NEt₂)₂ → SiH(NEt₂)₂* + H*.", "r²SCAN+rVV10": -3.63, "rev-vdW-DF2": -3.17, "optB88-vdW": -3.21}, {"member": "aniline", "note": "SiH₂(NEt₂)₂ → SiH(NEt₂)₂* + H*.", "r²SCAN+rVV10": -2.66, "rev-vdW-DF2": -2.1, "optB88-vdW": -2.03}], "agreement": {"margin": 0.1, "all methods": {"on_each_member's_sign": {"agree": 3, "disagree": 0}, "on_each_pair's_order": {"agree": 3, "disagree": 0}}, "rev-vdW-DF2 against r²SCAN+rVV10": {"on_each_member's_sign": {"agree": 3, "disagree": 0}, "on_each_pair's_order": {"agree": 3, "disagree": 0}, "mean_difference": 0.523, "mean_absolute_difference_as_percent_of_the_mean_size": 17.7, "mean_absolute_difference_in_changes_between_members_as_percent_of_their_mean_size": 1.6}, "optB88-vdW against r²SCAN+rVV10": {"on_each_member's_sign": {"agree": 3, "disagree": 0}, "on_each_pair's_order": {"agree": 3, "disagree": 0}, "mean_difference": 0.487, "mean_absolute_difference_as_percent_of_the_mean_size": 16.4, "mean_absolute_difference_in_changes_between_members_as_percent_of_their_mean_size": 3.5}}}]}